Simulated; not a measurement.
{"formula": "Fr3AuPo", "space_group": "P6_3/m", "property": "Bader charges", "method": {"name": "r²SCAN+rVV10, with Bader's analysis of the density", "program": "our DFT code", "known_error": "In our tests on over 100 crystals, our DFT code's and VASP's mean charges of an element differed by 0.01 e in the median, and by about 0.3 e at most, in perchlorates, where our DFT code's match a calculation with all the electrons."}, "notes": ["A Bader charge is not an oxidation state: in a salt it's usually smaller, and in an alloy it also counts how the atoms share the space.", "Our own script averages the atoms' charges, and gives any maximum of the density on a bond between two like atoms of a non-metal or metalloid to those atoms.", "Electrons between the atoms, as in an electride, count as an atom's unless the density has a maximum there.", "The values leave out spin–orbit coupling.", "The remaining notes are on the crystal's structure and ground state.", "Nearly all the compounds of Fr and Po from which the hull is built are copies of like elements' compounds, so a missing competing phase is likelier than usual."], "caution": "The crystal's structure or ground state is in some doubt; see the notes after the results.", "values": {"mean_charges_e": {"Fr": 0.69, "Au": -0.68, "Po": -1.39}, "mean_basin_volumes_Å3": {"Fr": 48.4, "Au": 38.1, "Po": 65.4}}, "structure": {"cell": {"a": 10.271, "c": 5.443}, "sites": [["Fr", "6h", 0.3704, 0.0753, 0.25], ["Au", "2a", 0, 0, 0.25], ["Po", "2c", "1/3", "2/3", 0.25]], "relaxed_in": "r²SCAN+rVV10", "starting_structure": "a guess, made by putting other elements into another crystal's structure, with its cell estimated from like compounds, by learned potentials and a fit to DFT's volumes"}, "ground_state": {"method": "r²SCAN+rVV10", "program": "our DFT code", "energy_above_hull_meV_per_atom": 15, "magnetic_order": "none"}, "notes_on_the_results": {"notes": ["The remaining notes are on the crystal's structure and ground state.", "The crystal's relaxation began in space group P2_1/m with 10 atoms in the primitive cell, and ended within 0.03 Å of the higher symmetry of space group P6_3/m.", "The ground state's bands, in r²SCAN+rVV10, touch or overlap only slightly, and that functional can close a real gap."]}, "run_times": {"this_property": ["Our DFT code, r²SCAN+rVV10 single point with Bader charges (10 atoms, 180 k-points): 89 s on 16 vCPUs (Intel Xeon)."]}}